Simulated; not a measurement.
{"formula": "LaCoPN", "space_group": "P4/nmm", "property": "magnetic ground state among collinear orders", "method": {"name": "r²SCAN", "program": "dft", "known_error": "On metals of V to Ni other than oxides and halides in our tests, it told rightly whether a magnet has a net moment or is an antiferromagnet in 82 of 96, made strong magnets' net moments 14% too large on average, and gave moments to 13 of 22 that have no magnetic order. Its competing phases and elements may have used any of our builds. Put on one zero, their energies agreed within 0.13 meV per atom in nine of ten, but about one magnetic run in fifty ended in another state."}, "notes": ["The moments are spins alone, and a site's is that within a sphere whose radius is about 0.4 of its atom's shortest bond.", "The polarisation is averaged over about 0.1 eV.", "Moments that are too large can reverse the polarisation's sign, as they do in iron.", "In our tests r²SCAN made most magnetic metals' net moments too large, a few by over half. A weak moment can be several times too large, and even a large one may not be real."], "caution": "Some of these results are doubtful; see the notes after them.", "structure": {"origin_choice": 2, "cell": {"a": 3.798, "c": 8.029}, "sites": [["La", "2c", 0.25, 0.25, 0.3295], ["Co", "2a", 0.75, 0.25, 0], ["P", "2c", 0.25, 0.25, 0.8581], ["N", "2c", 0.25, 0.25, 0.6432]], "relaxed_in": "r²SCAN", "starting_structure": "a guess, made by putting other elements into another crystal's structure, and relaxing or resizing it with learned potentials"}, "values": {"magnetic_order": "ferromagnetic", "kind_of_order_is_decided_in_this_method": false, "net_moment_μB_per_formula_unit": 0.56, "magnetisation_T": 0.11, "site_moments_μB": {"Co": 0.61}, "spin_polarisation_at_fermi_level_percent": 21, "list_of_orders": [{"order": "parallel spins", "energy_meV_per_magnetic_atom": 0}, {"order": "spins opposed in none of the Co–Co pairs at 2.69 Å and all at 8.03 Å", "energy_meV_per_magnetic_atom": 0.9}, {"order": "spins opposed in half of the Co–Co pairs at 2.69 Å and none at 8.03 Å", "energy_meV_per_magnetic_atom": 30}, {"order": "spins opposed in half of the Co–Co pairs at 2.69 Å and half at 8.03 Å", "energy_meV_per_magnetic_atom": 31}, {"order": "spins opposed in all of the Co–Co pairs at 2.69 Å and all at 8.03 Å (0.2 μB on Co)", "energy_meV_per_magnetic_atom": 76}]}, "ground_state": {"method": "r²SCAN", "program": "dft", "energy_above_hull_meV_per_atom": 0}, "notes_on_the_results": {"notes": ["By their coarse meshes of k-points, the list's energies can be several meV off.", "The magnetic order is undecided, since the lowest states are too close to rank with confidence. One of them has opposed spins and no net moment, and the values are for another.", "This is the lowest state found from 12 collinear starts. The list's distances and energies, per Co, are from rougher runs with fewer k-points, on the structure relaxed from parallel spins. With the two compared states relaxed and with the full k-points, the best other state lies 1.0 meV per Co higher. The list leaves out further states, from +32 up."]}}